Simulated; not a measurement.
{"series": "added I (1 for each (1×1) cell), on bare (100) faces of the class: metallic nitride", "what_changes": "the material, and with it the slab's cell and thickness", "about": "These values are gathered from the members' own records, and the series may have further members that aren't given here. A pair of members is compared in the methods that have both. The methods disagree on it if two put it in opposite orders, each by more than any stated margin, and it's otherwise too close to tell if one is within that margin. Signs are counted likewise. A percentage is null where the mean size is within the margin. Agreement between methods doesn't show that they're right.", "quantities": [{"quantity": "the mean energy of 1/2 I₂(g) → I(surface), in eV", "methods_and_checks": ["r²SCAN+rVV10, on the lowest structures that a search on learned potentials and DFT's relaxations found. A mean or a change counts from the starting surface. RPBE and rev-vdW-DF2 are single points on the r²SCAN+rVV10 structures and lattice, and of those only rev-vdW-DF2 has dispersion. The cell keeps the untreated lattice, so a modified layer can be strained. Energies have no zero-point, thermal or spin–orbit terms, and none is a barrier. These values haven't been checked against measurements."], "members": [{"member": "bare HfN(100), at 9.8 per nm²", "note": "Back bonds broken in the cell: 5. Added atoms that lie beneath a neighbour: 3. Atoms other than H, N, O, S and halogens that lie over 1.2 Å from the starting places that they best match: 1 Hf (up to 7.0 Å; 1 lifted by over 1.5 Å, and at most 4.9). Its own record lists a doubt.", "r²SCAN+rVV10": -1.94, "RPBE": -1.31, "rev-vdW-DF2": -1.64}, {"member": "bare NbN(100), at 10.3 per nm²", "note": "Back bonds broken in the cell: 5. Added atoms that lie beneath a neighbour: 3. Atoms other than H, N, O, S and halogens that lie over 1.2 Å from the starting places that they best match: 1 Nb (up to 6.7 Å; 1 lifted by over 1.5 Å, and at most 4.7). Its own record lists a doubt.", "r²SCAN+rVV10": -1.23, "RPBE": -0.64, "rev-vdW-DF2": -1.05}, {"member": "bare TiN(100), at 11.2 per nm²", "note": "Back bonds broken in the cell: 5. Added atoms that lie beneath a neighbour: 3. Atoms other than H, N, O, S and halogens that lie over 1.2 Å from the starting places that they best match: 1 Ti (up to 6.7 Å; 1 lifted by over 1.5 Å, and at most 4.8). DFT also reached a lower structure, which doesn't count, as TiI₄ had come off it. The lowest that doesn't count lies 0.61 eV a cell below this one (7% of the first reaction's size).", "r²SCAN+rVV10": -1.03, "RPBE": -0.42, "rev-vdW-DF2": -0.84}, {"member": "bare VN(100), at 11.9 per nm²", "note": "Back bonds broken in the cell: 10. Added atoms that lie beneath a neighbour: 4. Atoms other than H, N, O, S and halogens that lie over 1.2 Å from the starting places that they best match: 2 V (up to 5.3 Å; 2 lifted by over 1.5 Å, and at most 4.5). Its own record lists a doubt.", "r²SCAN+rVV10": -0.73, "RPBE": -0.19, "rev-vdW-DF2": -0.47}, {"member": "bare ZrN(100), at 9.5 per nm²", "note": "Back bonds broken in the cell: 5. Added atoms that lie beneath a neighbour: 3. Atoms other than H, N, O, S and halogens that lie over 1.2 Å from the starting places that they best match: 1 Zr (up to 7.1 Å; 1 lifted by over 1.5 Å, and at most 5.0). Its own record lists a doubt.", "r²SCAN+rVV10": -1.72, "RPBE": -1.09, "rev-vdW-DF2": -1.44}], "agreement": {"margin": 0.03, "all methods": {"on_each_member's_sign": {"agree": 5, "disagree": 0}, "on_each_pair's_order": {"agree": 10, "disagree": 0}}, "RPBE against r²SCAN+rVV10": {"on_each_member's_sign": {"agree": 5, "disagree": 0}, "on_each_pair's_order": {"agree": 10, "disagree": 0}, "mean_difference": 0.6, "mean_absolute_difference_as_percent_of_the_mean_size": 45.1, "mean_absolute_difference_in_changes_between_members_as_percent_of_their_mean_size": 7.1}, "rev-vdW-DF2 against r²SCAN+rVV10": {"on_each_member's_sign": {"agree": 5, "disagree": 0}, "on_each_pair's_order": {"agree": 10, "disagree": 0}, "mean_difference": 0.242, "mean_absolute_difference_as_percent_of_the_mean_size": 18.2, "mean_absolute_difference_in_changes_between_members_as_percent_of_their_mean_size": 10.6}}}, {"quantity": "the change of the work function, in eV", "methods_and_checks": ["r²SCAN+rVV10, on the lowest structures that a search on learned potentials and DFT's relaxations found. A mean or a change counts from the starting surface. RPBE and rev-vdW-DF2 are single points on the r²SCAN+rVV10 structures and lattice, and of those only rev-vdW-DF2 has dispersion. The cell keeps the untreated lattice, so a modified layer can be strained. Energies have no zero-point, thermal or spin–orbit terms, and none is a barrier. These values haven't been checked against measurements. A rebuilt layer's shift of levels depends on the structure that its search ended in, which all the methods share. In 76 such layers a second search moved it by a mean 22% (0.24 eV) in r²SCAN+rVV10, and by up to 2 eV, with a change of sign. It moved 78 plain overlayers' shifts by a mean 4%, and seven of those by 0.05 to 0.5 eV."], "members": [{"member": "bare HfN(100), at 9.8 per nm²", "note": "Its own record lists a doubt.", "r²SCAN+rVV10": 2.85, "RPBE": 2.88, "rev-vdW-DF2": 2.53}, {"member": "bare NbN(100), at 10.3 per nm²", "note": "Its own record lists a doubt.", "r²SCAN+rVV10": 1.94, "RPBE": 1.92, "rev-vdW-DF2": 1.6}, {"member": "bare TiN(100), at 11.2 per nm²", "r²SCAN+rVV10": 2.87, "RPBE": 2.76, "rev-vdW-DF2": 2.44}, {"member": "bare VN(100), at 11.9 per nm²", "note": "Its own record lists a doubt.", "r²SCAN+rVV10": 2.22, "RPBE": 1.91, "rev-vdW-DF2": 1.58}, {"member": "bare ZrN(100), at 9.5 per nm²", "note": "Its own record lists a doubt.", "r²SCAN+rVV10": 3.1, "RPBE": 3.07, "rev-vdW-DF2": 2.73}], "agreement": {"margin": 0.03, "all methods": {"on_each_member's_sign": {"agree": 5, "disagree": 0}, "on_each_pair's_order": {"agree": 8, "disagree": 0, "too_close_to_tell": 2}}, "RPBE against r²SCAN+rVV10": {"on_each_member's_sign": {"agree": 5, "disagree": 0}, "on_each_pair's_order": {"agree": 8, "disagree": 0, "too_close_to_tell": 2}, "mean_difference": -0.088, "mean_absolute_difference_as_percent_of_the_mean_size": 3.9, "mean_absolute_difference_in_changes_between_members_as_percent_of_their_mean_size": 25.9}, "rev-vdW-DF2 against r²SCAN+rVV10": {"on_each_member's_sign": {"agree": 5, "disagree": 0}, "on_each_pair's_order": {"agree": 8, "disagree": 0, "too_close_to_tell": 2}, "mean_difference": -0.42, "mean_absolute_difference_as_percent_of_the_mean_size": 16.2, "mean_absolute_difference_in_changes_between_members_as_percent_of_their_mean_size": 24.6}}}]}